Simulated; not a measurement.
{"subject": "Segregation of In to the Σ7 (111) twist boundary of Cu (fcc)", "series": ["Guests at the Σ7 (111) twist boundary of Cu (fcc), in which the guest changes", "In at the grain boundaries of Cu (fcc), in which the boundary changes", "In at the Σ7 (111) twist boundary of fcc metals, in which the host changes"], "method": "Plane-wave PAW r²SCAN, at a cutoff of 450 eV, with no spin–orbit coupling, zero-point energy or entropy. The periodic cell has 273 sites and one guest for every 1.16 nm² of the boundary, 11.6 Å from its images. Its size is fixed, and its second boundary, whose atoms are held, is 14.6 Å away. The learned potential PET-MAD proposed forms at the boundary from 43 starts. r²SCAN relaxed 13 of those forms, mostly the likeliest to be lowest. The perfect crystal, in a cell of 108 sites, was searched likewise. The starts had the guest both on sites and in holes, and an atom that it replaces goes to the perfect crystal. The boundary has more symmetry than the whole cell, so some of the forms that were relaxed may be near copies. Only the lowest of any that match is listed. A guest beside a vacancy wasn't tried, and a large one may lie lower there. Relaxations ran to 0.015 eV/Å, looser than the program's default, on 4 k-points with a Gaussian smearing of 0.25 eV. Each energy is a single point on 20 k-points, at a smearing of 0.15 eV, with a search for lower electronic states, extrapolated to no smearing. In those the program solves a few k-points and interpolates to the rest, which isn't its default, and the search's trials take a coarser mesh. The other cells' meshes are about as dense. The other methods are such single points on r²SCAN's lowest structures, scaled to their own volume of Cu: PBEsol (360 eV, lengths × 0.9964) and RPBE (360 eV, lengths × 1.0269). Neighbours are an element's atoms up to 1.25 times as far as its nearest. A segregation energy is a form's energy less that of the guest's lowest form in the perfect crystal, so a negative one means that the boundary binds it. Whether the guest would dissolve or precipitate isn't tested.", "known_errors": "In our tests on 14 cases in metals, twice the area moved the lowest segregation energy by 0.04 eV on average (6% of the mean size, and at most 0.20 eV), and the change in the work of separation by 0.05 eV on average (5% of the mean size, and at most 0.39 eV). Harder searches on other potentials found a form over 0.05 eV lower, in the bulk or at the boundary, in none of 40 random cases, and on the faces in 1 of 40.", "lab_check": "This sort missed its lab check, of segregation energies in metals. Differences between guests' enthalpies in one metal were off by 0.43 eV, or 139% of their measured size. The median of three of our higher-energy boundaries stood for a polycrystal. Ours is the lowest site's energy at 0 K, while a measurement is made hot, and averages over many sites.", "clean_boundary": {"method": "r²SCAN", "crystal": "fcc", "sigma": 7, "disorientation_deg": 38.21, "energy_J_m2": 0.41, "excess_volume_A": 0.11, "work_of_separation_J_m2": 2.73, "roomiest_hole_radius_A": 1.83, "roomiest_hole_radius_in_the_bulk_A": 1.79, "repeat_in_coincidence_cells": 1, "found_by": "A search of 3,445 trials on interatomic potentials, ranked by the learned PET-MAD, varied the grains' slide, the boundary's number of atoms and its repeat, at the crystal's composition. r²SCAN relaxed the lowest candidates, and this is the lowest of those that ended soundly, or the simplest that ties with it. Another form lies within 3% of its energy."}, "in_the_perfect_crystal": [{"form": "in place of Cu", "r²SCAN": {"site_without_the_guest": {"neighbours": "12 Cu at a mean 2.53 Å", "Voronoi_volume_A3": 11.4}, "guest_to_neighbours_A": {"Cu": [2.61, 2.62, 2.62, 2.62, 2.62, 2.62, 2.62, 2.62, 2.62, 2.62, 2.62, 2.62]}, "guest_Voronoi_volume_A3": 12.6, "largest_move_of_the_host_A": 0.09, "guest_Bader_charge_e": 0.42}}], "at_the_boundary": [{"form": "in place of Cu, 1.1 Å from the plane (the roomiest site)", "r²SCAN": {"site_without_the_guest": {"neighbours": "10 Cu at a mean 2.51 Å", "Voronoi_volume_A3": 11.9}, "guest_to_neighbours_A": {"Cu": [2.45, 2.6, 2.61, 2.64, 2.64, 2.64, 2.65, 2.65, 2.66, 2.67, 2.98]}, "guest_Voronoi_volume_A3": 13.5, "largest_move_of_the_host_A": 0.25, "guest_Bader_charge_e": 0.44, "segregation_energy_eV": -0.27}}, {"form": "in place of Cu, 1.1 Å from the plane", "r²SCAN": {"site_without_the_guest": {"neighbours": "11 Cu at a mean 2.54 Å", "Voronoi_volume_A3": 11.8}, "guest_to_neighbours_A": {"Cu": [2.46, 2.58, 2.62, 2.63, 2.63, 2.64, 2.64, 2.66, 2.67, 2.68, 2.91, 2.97]}, "guest_Voronoi_volume_A3": 13.3, "largest_move_of_the_host_A": 0.23, "guest_Bader_charge_e": 0.43, "segregation_energy_eV": -0.25}}, {"form": "in place of Cu, 1.1 Å from the plane", "r²SCAN": {"site_without_the_guest": {"neighbours": "11 Cu at a mean 2.54 Å", "Voronoi_volume_A3": 11.8}, "guest_to_neighbours_A": {"Cu": [2.46, 2.59, 2.6, 2.63, 2.64, 2.64, 2.65, 2.65, 2.67, 2.68, 2.85, 3.08]}, "guest_Voronoi_volume_A3": 13.3, "largest_move_of_the_host_A": 0.23, "guest_Bader_charge_e": 0.43, "segregation_energy_eV": -0.25}}, {"form": "in place of Cu, 1.1 Å from the plane", "r²SCAN": {"site_without_the_guest": {"neighbours": "11 Cu at a mean 2.54 Å", "Voronoi_volume_A3": 11.8}, "guest_to_neighbours_A": {"Cu": [2.46, 2.6, 2.6, 2.64, 2.64, 2.65, 2.65, 2.65, 2.67, 2.67, 2.88]}, "guest_Voronoi_volume_A3": 13.4, "largest_move_of_the_host_A": 0.26, "guest_Bader_charge_e": 0.43, "segregation_energy_eV": -0.24}}, {"form": "in place of Cu, 3.1 Å from the plane (the tightest site)", "r²SCAN": {"site_without_the_guest": {"neighbours": "12 Cu at a mean 2.53 Å", "Voronoi_volume_A3": 11.4}, "guest_to_neighbours_A": {"Cu": [2.6, 2.6, 2.61, 2.61, 2.61, 2.61, 2.62, 2.62, 2.62, 2.63, 2.63, 2.63]}, "guest_Voronoi_volume_A3": 12.7, "largest_move_of_the_host_A": 0.12, "guest_Bader_charge_e": 0.41, "segregation_energy_eV": -0.01}}], "lowest_form": {"segregation_energy_eV": {"r²SCAN": -0.27, "PBEsol": -0.27, "RPBE": -0.22}, "agreement": "The methods agree on the sign. In r²SCAN, PBEsol and RPBE the boundary binds the guest. They span 0.05 eV, or 19% of the largest."}, "cohesion": {"method": "The cell is parted at the weakest cut that was found for the clean boundary (others may be as weak) by 13 Å of vacuum, with a dipole correction, and relaxed. The change in the work of separation is the guest's energy on the faces less that in its lowest form at the boundary (Rice and Wang's measure), so a positive one strengthens it and a negative one embrittles it. This is ideal brittle parting, with no plasticity, and it matters only as far as the guest gathers there. r²SCAN relaxed 3 of the potential's forms on the faces.", "lab_check": "This sort passed its lab check, of the sign of a guest's effect on cohesion in metals. Most of those measurements are loose, and the size of the change is unchecked.", "with_the_guest_in_its_lowest_form_on_or_just_under_either_face": {"form": "in place of Cu, 0.7 Å beyond the outermost plane of a face", "r²SCAN": {"site_without_the_guest": {"neighbours": "9 Cu at a mean 2.52 Å"}, "guest_off_that_site_A": 0.66, "guest_to_neighbours_A": {"Cu": [2.65, 2.65, 2.65, 2.65, 2.65, 2.65, 3.05, 3.05, 3.05]}, "largest_move_of_the_host_A": 0.09, "guest_Bader_charge_e": 0.33, "change_in_work_function_eV": -0.06, "segregation_energy_eV": -1.25}, "change_in_work_of_separation_eV_per_guest": {"r²SCAN": -0.99, "PBEsol": -0.94, "RPBE": -0.81}, "at_this_coverage": {"r²SCAN": {"J_m2": -0.14, "percent_of_the_clean_work": -5.0}}, "agreement": "The methods agree on the sign. In r²SCAN, PBEsol and RPBE it lowers the work of separation of the boundary. They span 0.18 eV, or 18% of the largest."}, "with_the_guest_left_where_that_cut_finds_it": "the same form"}, "structure": {"about": "The lowest form at the boundary, relaxed in r²SCAN, in Å, from the guest outwards. The boundary is normal to z.", "cell": [[10.034, 5.793, 0.0], [-10.034, 5.793, 0.0], [0.919, 1.847, 27.057]], "atoms": "In 0.00 0.00 0.00; Cu -0.02 -0.50 2.40; Cu -0.52 2.55 -0.06; Cu 2.00 1.68 -0.04; Cu -2.52 0.79 -0.09; Cu -0.98 1.11 -2.19; Cu -1.93 -1.80 -0.11; Cu 1.49 0.26 -2.17; Cu 0.52 -2.60 -0.07; Cu -0.48 -1.44 -2.19; Cu 2.50 -0.91 -0.05; Cu 0.49 2.04 2.11; Cu -1.87 1.26 2.15; Cu 2.38 0.40 2.09; Cu -2.44 -1.21 2.14; Cu 1.88 -2.09 2.07; Cu 0.96 2.72 -2.14; Cu -2.86 -0.59 -2.15; Cu -0.55 -2.91 2.09; Cu 1.92 -2.23 -2.14; Cu 1.51 4.08 -0.10; Cu 4.29 0.74 -0.12; Cu -2.84 3.32 -0.07; Cu -4.29 -0.87 -0.05; Cu -0.50 0.97 4.25; Cu 2.84 -3.36 -0.05; Cu -1.43 3.57 -2.15; Cu -1.44 -4.18 -0.04; Cu -3.36 1.93 -2.14; Cu 3.37 1.92 -2.14; Cu 3.84 -0.59 -2.17; Cu 0.00 -3.91 -2.15; Cu 0.49 1.36 -4.22; Cu -2.39 -3.09 -2.15; Cu -1.43 -0.29 -4.22; Cu 0.97 -1.12 -4.22; Cu -1.46 3.70 2.06; Cu 2.81 2.88 2.09; Cu 1.47 -0.72 4.25; Cu -1.01 -1.57 4.27; Cu -4.30 0.40 2.07; Cu 4.23 -1.22 2.12; Cu 1.89 1.77 4.18; Cu -0.94 4.95 -0.05; Cu -4.80 1.64 -0.03; Cu -2.88 0.13 4.18; Cu 3.87 3.31 -0.06; Cu 0.88 4.59 2.12; Cu -1.92 2.20 -4.22; Cu -3.88 -3.36 -0.06; Cu 2.89 0.54 -4.22; Cu -0.95 -2.79 -4.22; Cu 0.93 -5.07 -0.11; Cu 4.86 -1.73 -0.10; Cu -2.86 -3.77 2.08; Cu 1.46 -4.52 2.12; Cu -3.88 2.87 2.07; Cu 0.93 -3.17 4.16; Cu -0.03 3.43 4.16; Cu 4.80 1.27 2.12; Cu -2.42 2.62 4.16; Cu -4.79 -2.10 2.06; Cu 0.49 5.19 -2.15; Cu 3.82 0.13 4.18; Cu -5.23 0.26 -2.14; Cu -4.76 -2.22 -2.14; Cu 4.29 -3.07 -2.14; Cu 0.01 3.84 -4.21; Cu -3.81 0.54 -4.20; Cu 2.40 3.02 -4.21; Cu -3.33 -1.95 -4.21; Cu 3.35 -1.95 -4.21; Cu 1.44 -3.60 -4.21; Cu 3.33 -2.37 4.16; Cu -3.38 -2.38 4.16; Cu -1.46 -4.03 4.17; Cu 5.73 1.08 -2.17; Cu 0.01 -0.01 -6.28; Cu 0.94 0.67 6.27; Cu 2.35 4.25 4.18; Cu -1.45 -0.16 6.27; Cu 4.27 2.61 4.16; Cu 0.46 -1.81 6.27; Cu -4.79 1.77 4.17; Cu -6.68 0.02 -0.14; Cu 6.70 0.02 -0.15; Cu -4.30 3.02 -4.21; Cu 6.22 -1.40 -2.17; Cu -5.26 -0.71 4.16; Cu 4.79 2.20 -4.22; Cu -0.98 2.34 6.26; Cu 5.26 -0.29 -4.23; Cu -2.86 -4.44 -4.22; Cu -2.38 0.82 -6.27; Cu -0.47 -5.27 -4.21; Cu -0.47 2.47 -6.28; Cu 1.92 1.65 -6.27; Cu -1.90 -1.67 -6.28; Cu 2.40 -0.84 -6.27; Cu 0.49 -2.49 -6.28; Cu -6.20 2.02 2.10; Cu 2.87 -0.99 6.26; Cu 6.65 -0.49 2.15; Cu -6.72 -0.49 2.16; Cu -1.95 -2.66 6.27; Cu 1.41 3.15 6.24; Cu -5.72 -1.12 -4.21; Cu 3.33 1.50 6.23; Cu 5.71 -1.55 4.17; Cu -3.36 1.50 6.23; Cu -3.84 -0.99 6.23; Cu 2.37 -3.46 6.23; Cu 6.20 0.94 4.17; Cu -0.02 -4.29 6.23; Cu -7.15 -1.40 -2.16; Cu -6.21 1.36 -4.20; Cu -4.29 -0.84 -6.27; Cu 1.44 4.13 -6.27; Cu -2.86 3.30 -6.28; Cu 2.88 -3.32 -6.27; Cu 4.31 0.82 -6.28; Cu -1.42 -4.15 -6.28; Cu -0.49 4.82 6.23; Cu -2.88 3.98 6.24; Cu -7.65 1.08 -2.16; Cu -4.77 1.64 -6.27; Cu -3.81 -3.32 -6.27; Cu 0.97 -4.97 -6.27; Cu 4.78 -1.67 -6.27; Cu 5.24 -0.16 6.24; Cu 4.76 -2.65 6.24; Cu 3.80 3.98 6.23; Cu -0.02 -0.44 8.32; Cu -7.18 0.95 4.18; Cu 8.14 0.25 -2.16; Cu -0.95 1.11 -8.34; Cu 1.44 0.27 -8.33; Cu -0.47 -1.38 -8.34; Cu -5.75 0.67 6.23; Cu 0.45 2.05 8.32; Cu -1.93 1.22 8.31; Cu 2.37 0.39 8.31; Cu -2.41 -1.27 8.32; Cu 5.71 2.32 6.23; Cu 1.90 -2.09 8.31; Cu 7.65 -1.12 -4.22; Cu -2.86 -0.55 -8.33; Cu -0.50 -2.92 8.31; Cu 0.97 2.75 -8.33; Cu 1.92 -2.21 -8.33; Cu -8.12 -0.30 -4.21; Cu 8.12 -0.71 4.16; Cu -6.68 -0.01 -6.27; Cu -6.20 -2.49 -6.27; Cu -3.33 1.93 -8.34; Cu 6.70 -0.01 -6.28; Cu -2.37 -3.04 -8.34; Cu 3.83 -0.55 -8.33; Cu -1.42 3.59 -8.34; Cu 0.01 -3.86 -8.34; Cu 3.36 1.93 -8.34; Cu -1.45 3.71 8.31; Cu 2.85 2.87 8.30; Cu 9.07 0.41 2.08; Cu -4.32 0.39 8.30; Cu 4.29 -1.27 8.31; Cu 0.94 4.53 8.30; Cu 1.41 -4.57 8.29; Cu -3.84 2.87 8.30; Cu 4.76 1.22 8.29; Cu -4.79 -2.09 8.30; Cu -5.25 0.27 -8.33; Cu -4.77 -2.20 -8.33; Cu 2.40 -4.69 -8.33; Cu 4.32 -3.04 -8.33; Cu 7.62 0.67 6.24; Cu 5.74 1.11 -8.34; Cu -8.14 -0.16 6.24; Cu -0.50 0.93 10.36; Cu -9.57 0.14 4.17; Cu -1.43 -0.25 -10.38; Cu 1.42 -0.71 10.37; Cu 6.22 -1.38 -8.34; Cu 0.49 1.38 -10.40; Cu 0.95 -1.10 -10.40; Cu -0.97 -1.56 10.38; Cu -6.23 2.05 8.30; Cu 6.67 -0.44 8.30; Cu -6.71 -0.44 8.30; Cu 1.88 1.77 10.37; Cu -2.89 0.12 10.36; Cu 2.87 0.56 -10.38; Cu -1.90 2.23 -10.40; Cu -0.94 -2.76 -10.41; Cu 0.95 -3.19 10.35; Cu -0.01 3.44 10.38; Cu -2.39 2.61 10.35; Cu 3.80 0.12 10.36; Cu -3.32 -1.93 -10.38; Cu -7.16 -1.38 -8.33; Cu 9.09 -0.84 -6.27; Cu 0.02 3.86 -10.38; Cu -3.82 0.55 -10.38; Cu 3.37 -1.93 -10.38; Cu 1.45 -3.56 -10.40; Cu 2.41 3.03 -10.41; Cu 7.14 2.04 8.31; Cu 3.34 -2.36 10.38; Cu -3.36 -2.36 10.38; Cu -1.47 -4.02 10.37; Cu 2.38 4.24 10.37; Cu 4.30 2.60 10.35; Cu -4.81 1.77 10.37; Cu -0.48 -5.24 -10.38; Cu 5.26 -0.25 -10.38; Cu 8.13 0.27 -8.34; Cu -2.86 -4.41 -10.40; Cu -5.27 -0.71 10.36; Cu -1.93 5.09 10.37; Cu -5.74 -1.10 -10.40; Cu 0.45 5.91 10.35; Cu 5.73 -1.56 10.38; Cu 6.19 0.93 10.36; Cu -5.24 -3.56 -10.40; Cu -6.20 1.38 -10.39; Cu 5.75 -2.76 -10.41; Cu 9.06 0.40 8.30; Cu -0.01 0.04 -12.48; Cu -1.51 -0.20 12.40; Cu 0.92 0.65 12.45; Cu 0.51 -1.82 12.45; Cu -7.19 0.93 10.36; Cu -0.92 2.27 12.40; Cu -1.85 -1.59 -12.42; Cu 2.40 -0.87 -12.40; Cu -9.55 -0.55 -8.33; Cu -2.44 0.88 -12.42; Cu 1.89 1.64 -12.47; Cu -0.42 2.50 -12.47; Cu 0.49 -2.47 -12.50; Cu 2.83 -0.96 12.44; Cu -1.93 -2.64 12.47; Cu 3.34 1.56 12.38; Cu -3.35 1.56 12.38; Cu 1.42 3.16 12.47; Cu 7.64 -1.10 -10.40; Cu -3.86 -0.96 12.44; Cu -0.01 -4.24 12.38; Cu 2.43 -3.52 12.40; Cu -4.29 -0.87 -12.40; Cu 4.25 0.88 -12.42; Cu -8.12 -0.25 -10.38; Cu -1.45 -4.15 -12.47; Cu 2.92 -3.30 -12.47; Cu -2.86 3.32 -12.50; Cu -0.52 4.84 12.44; Cu -2.84 3.98 12.45; Cu 0.90 -4.91 -12.42; Cu 4.84 -1.59 -12.42; Cu 5.18 -0.20 12.40; Cu -3.77 -3.30 -12.47; Cu -4.80 1.64 -12.47; Cu 3.85 3.98 12.45; Cu 1.84 5.59 12.40; Cu -5.77 0.65 12.45; Cu 5.77 2.27 12.40; Cu -5.27 3.16 12.47; Cu 6.68 0.04 -12.48; Cu -6.70 0.04 -12.48; Cu -6.20 -2.47 -12.50; Cu 7.61 0.65 12.45; Cu -8.54 -1.59 -12.42; Cu 9.09 -0.87 -12.40"}, "run_times": ["relaxations with the learned potential PET-MAD, which propose the guest's sites, 3 runs (108 to 273 atoms): 174 to 389 s each on 16 vCPUs (AMD EPYC, Intel Xeon).", "r²SCAN relaxation, 4 runs (108 to 109 atoms): 95 to 339 s each on 8 vCPUs (AMD EPYC, Intel Xeon).", "r²SCAN single point, with a search for lower electronic states, in the DFT code, 2 runs (108 atoms): 354 to 466 s each on 16 vCPUs (AMD EPYC).", "PBEsol stresses of the perfect crystal, for its lattice, in the DFT code (1 atoms): 4 s on 16 vCPUs (AMD EPYC).", "PBEsol single point, with a search for lower electronic states, in the DFT code, 2 runs (108 atoms): 319 to 676 s each on 8 vCPUs (AMD EPYC, Intel Xeon).", "RPBE stresses of the perfect crystal, for its lattice, in the DFT code (1 atoms): 5 s on 16 vCPUs (AMD EPYC).", "RPBE single point, with a search for lower electronic states, in the DFT code, 2 runs (108 atoms): 466 to 721 s each on 8 vCPUs (AMD EPYC, Intel Xeon).", "r²SCAN relaxation, 8 runs (273 atoms): 199 to 543 s each on 32 vCPUs (AMD EPYC, Intel Xeon).", "r²SCAN relaxation, 11 runs (273 to 274 atoms): 15 to 29 s each on one H100.", "r²SCAN single point, with a search for lower electronic states, in the DFT code (273 atoms): 1,447 s on 32 vCPUs (Intel Xeon).", "r²SCAN single point, with a search for lower electronic states, in the DFT code, 8 runs (273 atoms): 87 to 116 s each on one H100.", "PBEsol single point, with a search for lower electronic states, in the DFT code, 2 runs (273 atoms): 56 to 89 s each on one H100.", "PBEsol single point, with a search for lower electronic states, in the DFT code, 2 runs (273 atoms): 43 to 69 s each on one H200.", "RPBE single point, with a search for lower electronic states, in the DFT code, 2 runs (273 atoms): 50 to 63 s each on one H100.", "RPBE single point, with a search for lower electronic states, in the DFT code, 2 runs (273 atoms): 49 to 71 s each on one H200.", "r²SCAN relaxation (273 atoms): 20 s on one H200.", "r²SCAN single point, with a search for lower electronic states, in the DFT code (273 atoms): 140 s on one H200."]}